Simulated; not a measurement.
{"series": "On bare hexagonal La₂O₃(0001), a reagent converts the oxide: one La atom leaves with CH₃ ligands, and the rest of the reagent stays", "what_changes": "the reagent", "about": "These values are gathered from the members' own records, and the series may have further members that aren't given here. A pair of members is compared in the methods that have both. The methods disagree on it if two put it in opposite orders, each by more than any stated margin, and it's otherwise too close to tell if one is within that margin. Signs are counted likewise. A percentage is null where the mean size is within the margin. Agreement between methods doesn't show that they're right.", "quantities": [{"quantity": "the energy of the conversion, in eV", "methods_and_checks": ["A model of a step in thermal atomic layer etching. Materials and reagents are varied systematically, so this pair needn't be a known or workable etch. Each value is the energy of its equation's right side less the left, so a large positive one is a very unfavourable step. What isn't in square brackets is a gas. Each gas is the one written molecule, though some would condense or form dimers, as those of Al and Ga do strongly. A conversion counts from the free reagent and the bare surface, so it includes the binding of all that stays. The merely adsorbed reagent may lie far lower, so a negative value doesn't show that the oxide is etched. Plane-wave PAW DFT, with no zero-point terms. Learned potentials proposed the structures, r²SCAN+rVV10 converged them, and any other method is a single point on those. RPBE has no dispersion term, so can put a state that dispersion binds, as it does a large adsorbed molecule, far too high. This sort of step hasn't been checked against measurements on surfaces. With two or more ligands on the atom, one search alone can miss a far lower form. "], "members": [{"member": "Al(CH₃)₃", "note": "[surface] + Al(CH₃)₃ → [converted surface] + La(CH₃)₃.", "r²SCAN+rVV10": 4.03, "HSE06-D3(BJ)": 4.28, "rev-vdW-DF2": 3.97, "RPBE": 3.37, "ωB97M-V": 4.2}, {"member": "B(CH₃)₃", "note": "[surface] + B(CH₃)₃ → [converted surface] + La(CH₃)₃.", "r²SCAN+rVV10": 5.57, "HSE06-D3(BJ)": 5.63, "rev-vdW-DF2": 5.45, "RPBE": 4.61, "ωB97M-V": 5.89}], "agreement": {"margin": 0.03, "all methods but RPBE": {"on_each_member's_sign": {"agree": 2, "disagree": 0}, "on_each_pair's_order": {"agree": 1, "disagree": 0}}, "all methods": {"on_each_member's_sign": {"agree": 2, "disagree": 0}, "on_each_pair's_order": {"agree": 1, "disagree": 0}}, "HSE06-D3(BJ) against r²SCAN+rVV10": {"on_each_member's_sign": {"agree": 2, "disagree": 0}, "on_each_pair's_order": {"agree": 1, "disagree": 0}, "mean_difference": 0.155, "mean_absolute_difference_as_percent_of_the_mean_size": 3.2, "mean_absolute_difference_in_changes_between_members_as_percent_of_their_mean_size": 12.3}, "rev-vdW-DF2 against r²SCAN+rVV10": {"on_each_member's_sign": {"agree": 2, "disagree": 0}, "on_each_pair's_order": {"agree": 1, "disagree": 0}, "mean_difference": -0.09, "mean_absolute_difference_as_percent_of_the_mean_size": 1.9, "mean_absolute_difference_in_changes_between_members_as_percent_of_their_mean_size": 3.9}, "ωB97M-V against r²SCAN+rVV10": {"on_each_member's_sign": {"agree": 2, "disagree": 0}, "on_each_pair's_order": {"agree": 1, "disagree": 0}, "mean_difference": 0.245, "mean_absolute_difference_as_percent_of_the_mean_size": 5.1, "mean_absolute_difference_in_changes_between_members_as_percent_of_their_mean_size": 9.7}, "RPBE against r²SCAN+rVV10": {"on_each_member's_sign": {"agree": 2, "disagree": 0}, "on_each_pair's_order": {"agree": 1, "disagree": 0}, "mean_difference": -0.81, "mean_absolute_difference_as_percent_of_the_mean_size": 16.9, "mean_absolute_difference_in_changes_between_members_as_percent_of_their_mean_size": 19.5}}}]}